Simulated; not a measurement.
{"property": "how strain changes a point defect's energies", "host": "monoclinic HfO2", "formula": "HfO2", "defect": "Bi on a site of Hf", "symbol": "Bi_Hf", "method": "Plane-wave PAW DFT, in a supercell of 144 sites with one k-point away from Γ, Gaussian smearing of 0.01 eV and no symmetry, at 0 K and without vibrations, dispersion or spin–orbit coupling. Each charge starts from its own lowest site, structure and spin, which a search of many sites, rebonded shapes and random moves had found in r²SCAN and HSE06, without strain. HSE06 relaxed the atoms to 0.005 eV/Å without strain, and to 0.01 at each strain of the series. DD-r²SCAN and r²SCAN each moved the atoms again, without strain. Each method has its own lattice and elastic constants, and its cutoff's middle is 510 eV in HSE06, 570 eV in DD-r²SCAN and 570 eV in r²SCAN. DD-r²SCAN is a dielectric-dependent global hybrid on r²SCAN, whose 22.0% of exact exchange is the inverse of r²SCAN's optical permittivity. Each relaxed cell was searched for lower electronic states. A strained one starts from the unstrained structure and magnetic order, so another form may come lower under strain. Dipoles come from the stress less the perfect supercell's, averaged over the defect's own symmetry. Charged formation energies have Kumagai and Oba's correction, with r²SCAN's static permittivity and its slope in the strain. Their dipoles take the band edge's own slope, in place of the program's estimated offset.", "known_error": "Against measurements, and as a share of their mean size, HSE06 missed the volumes of 12 dopants in Si, Ge, GaAs and diamond by 20% on average, the pressure shifts of 16 levels in Si, Ge, GaAs and InP by 19%, and the traceless dipoles of 6 defects in Si and diamond by 26%, with every clear sign right. Most of those levels' shifts are largely the band's own. No other host was checked, and so no oxide or nitride.", "definitions": "Strain and stress are positive in tension. The conventional cell's a lies along x and its b in the plane of x and y, and tensors are listed as xx, yy, zz, yz, xz and xy. The elastic dipole is minus the formation energy's slope in the strain, with the atoms' chemical potentials fixed. The relaxation volume is that energy's slope in the pressure, where 1 Å³ is 6.24 meV/GPa. It's the crystal's change of volume at a fixed number of sites. An atom's listed neighbours are only its nearest, and may leave out bonds that are over about a tenth longer. A charged defect's values depend on where its electrons go, and have the Fermi level tied to the valence band's top unless they name the conduction band. Where a strain splits either edge, dipoles and slopes take its mean, while the series takes the highest valence state and the lowest conduction one. Under biaxial strain the crystal is a film on the named plane with a free face, and under uniaxial stress a bar along the named direction with free sides, both by linear elasticity. The values hold only for the printed form and its copies under the host's symmetry. Any form on an unlike site or along an unlike bond wasn't strained, though it can lie close in energy and have slopes of the other sign.", "notes": [], "host_crystal": {"space_group": "P2_1/c", "a_b_c_Å": {"HSE06": [5.127, 5.174, 5.302], "DD-r²SCAN": [5.102, 5.164, 5.274], "r²SCAN": [5.113, 5.182, 5.295]}, "β_in_HSE06_degrees": 99.6, "volume_per_atom_Å3": {"HSE06": 11.56, "DD-r²SCAN": 11.42, "r²SCAN": 11.53}, "bulk_modulus_GPa": {"HSE06": 209, "DD-r²SCAN": 202, "r²SCAN": 195}, "elastic_constants_in_HSE06_GPa": {"C11": 358, "C12": 180, "C13": 107, "C15": 45, "C22": 421, "C23": 174, "C25": -9, "C33": 305, "C35": 2, "C44": 97, "C46": -11, "C55": 101, "C66": 141}, "band_gap_eV": {"HSE06": 5.72, "DD-r²SCAN": 6.59, "r²SCAN": 4.59}, "gap_under_pressure_meV_per_GPa": {"HSE06": 0.4, "DD-r²SCAN": 7.8, "r²SCAN": 5.4}, "dipole_to_add_per_unit_charge_for_the_conduction_band_in_HSE06_eV": [0.9, 1.7, -2.1, 0.0, -2.7, 0.0]}, "states": [{"charge": 1, "net_spin_μB": 0, "structure_in_HSE06": {"point_group_within_0.1_Å": "1", "in_words": "One Bi has 7 O at 2.06 to 2.32 Å, and lies on a site of Hf, which in the perfect crystal has 7 neighbours at a mean 2.15 Å.", "nearest_atoms_Å": ["Bi 0.00 0.00 0.00", "O 1.74 -1.06 0.27", "O 1.15 1.52 -0.77", "O -0.68 -1.42 -1.42", "O 0.75 0.69 1.87", "O -1.57 1.13 0.93", "O -1.10 -1.52 1.18", "O -1.15 1.08 -1.70"]}, "Bader_charges_and_volumes_in_HSE06": "Bi +2.73 e and 11.8 Å³; the perfect host's Hf +2.77 e and 9.8 Å³; the perfect host's O -1.39 e and 12.5 Å³", "elastic_dipole_eV": {"HSE06": [1.4, 4.8, 6.2, -0.2, 2.0, -1.2], "DD-r²SCAN": [0.4, 4.7, 4.2, -0.2, 2.3, -1.3], "r²SCAN": [2.0, 6.6, 5.3, 0.0, 2.1, -0.9]}, "relaxation_volume_Å3": {"HSE06": 2.9, "DD-r²SCAN": 1.6, "r²SCAN": 2.9}, "relaxation_volume_with_the_Fermi_level_at_the_conduction_band_Å3": {"HSE06": 2.9, "DD-r²SCAN": 2.9, "r²SCAN": 3.7}, "slopes_of_the_formation_energy": {"meV_per_%_of_biaxial_strain": {"(0 0 1)": {"HSE06": 1, "DD-r²SCAN": -4, "r²SCAN": -28}}, "meV_per_%_of_strain_under_uniaxial_stress": {"[1 0 0]": {"HSE06": 21, "DD-r²SCAN": 30, "r²SCAN": 22}}}}, {"charge": -1, "net_spin_μB": 0, "structure_in_HSE06": {"point_group_within_0.1_Å": "1", "in_words": "One Bi has 7 O at 2.16 to 2.49 Å, and lies on a site of Hf, which in the perfect crystal has 7 neighbours at a mean 2.15 Å.", "nearest_atoms_Å": ["Bi 0.00 0.00 0.00", "O -1.85 -1.07 -0.33", "O -1.15 1.67 0.78", "O -0.73 0.72 -2.00", "O 0.83 -1.57 1.57", "O 1.29 -1.63 -1.26", "O 1.77 1.25 -1.08", "O 1.28 1.18 1.78"]}, "Bader_charges_and_volumes_in_HSE06": "Bi +2.07 e and 15.3 Å³", "elastic_dipole_eV": {"HSE06": [19.2, 16.2, 13.1, 0.3, 1.4, -1.3], "DD-r²SCAN": [19.8, 16.9, 13.6, 0.4, 1.7, -1.4], "r²SCAN": [19.1, 16.5, 13.0, 0.3, 1.7, -1.3]}, "relaxation_volume_Å3": {"HSE06": 12.1, "DD-r²SCAN": 12.7, "r²SCAN": 12.6}, "relaxation_volume_with_the_Fermi_level_at_the_conduction_band_Å3": {"HSE06": 12.0, "DD-r²SCAN": 11.4, "r²SCAN": 11.7}, "slopes_of_the_formation_energy": {"meV_per_%_of_biaxial_strain": {"(0 0 1)": {"HSE06": -228, "DD-r²SCAN": -232, "r²SCAN": -227}}, "meV_per_%_of_strain_under_uniaxial_stress": {"[1 0 0]": {"HSE06": -106, "DD-r²SCAN": -112, "r²SCAN": -106}}}}], "levels": [{"transition": "(+1/-1)", "above_the_valence_band_eV": {"HSE06": 2.03, "DD-r²SCAN": 2.53, "r²SCAN": 1.35}, "growth_of_its_distance_from_the_valence_band_meV_per_GPa": {"HSE06": 29, "DD-r²SCAN": 34, "r²SCAN": 30}, "growth_of_its_distance_from_the_conduction_band_meV_per_GPa": {"HSE06": -28, "DD-r²SCAN": -27, "r²SCAN": -25}}], "agreement_of_the_methods": "Each of the defect's volumes and slopes has 3 methods. Of the 10 that aren't close to zero, they differ on the sign of 1 (the biaxial slope for the charge +1 on (0 0 1)), and their range is a median 14% of the largest size. They agree on the order of the charges' volumes.", "series_in_HSE06": {"hydrostatic_pressure": {"volume_change_%": [-1.5, 0.0, 1.5], "pressure_GPa": [3.05, 0.0, -3.16], "band_gap_eV": [5.732, 5.718, 5.723], "charge_+1": {"change_in_formation_energy_meV": [41, 0, -66], "the_same_at_the_conduction_band_meV": [55, 0, -62], "mean_distance_from_Bi_to_its_6_nearest_O_Å": [2.113, 2.119, 2.127]}, "charge_-1": {"change_in_formation_energy_meV": [237, 0, -233], "mean_distance_from_Bi_to_its_4_nearest_O_Å": [2.233, 2.239, 2.248]}, "(+1/-1)_above_the_valence_band_eV": [2.125, 2.027, 1.944]}, "biaxial_strain_on_(0 0 1)": {"strain_%": [-2.0, -1.0, 0.0, 1.0, 2.0], "stress_GPa": [-8.91, -4.41, 0.0, 4.24, 8.28], "volume_change_per_unit_strain": 1.08, "band_gap_eV": [5.882, 5.782, 5.718, 5.67, 5.63], "rise_of_the_valence_top_beyond_its_mean_slope_meV": [-37, -8, 0, -7, -28], "charge_+1": {"change_in_formation_energy_meV": [-52, -11, 0, -10, -39], "the_same_at_the_conduction_band_meV": [111, 53, 0, -58, -127], "mean_distance_from_Bi_to_its_6_nearest_O_Å": [2.096, 2.107, 2.119, 2.132, 2.144]}, "charge_-1": {"change_in_formation_energy_meV": [469, 233, 0, -225, -441], "mean_distance_from_Bi_to_its_4_nearest_O_Å": [2.215, 2.227, 2.239, 2.251, 2.264]}, "(+1/-1)_above_the_valence_band_eV": [2.288, 2.149, 2.027, 1.92, 1.826]}, "uniaxial_stress_along_[1 0 0]": {"strain_%": [-1.0, 0.0, 1.0], "stress_GPa": [-2.48, 0.0, 2.59], "volume_change_per_unit_strain": 0.49, "band_gap_eV": [5.737, 5.718, 5.7], "charge_+1": {"change_in_formation_energy_meV": [-24, 0, 19], "the_same_at_the_conduction_band_meV": [-5, 0, 1], "mean_distance_from_Bi_to_its_6_nearest_O_Å": [2.118, 2.119, 2.122]}, "charge_-1": {"change_in_formation_energy_meV": [103, 0, -108], "mean_distance_from_Bi_to_its_4_nearest_O_Å": [2.238, 2.239, 2.241]}, "(+1/-1)_above_the_valence_band_eV": [2.091, 2.027, 1.963]}}, "run_times": ["HSE06 relaxation and search for lower states of the perfect supercell, in the DFT code (144 atoms): 42 s on one H200.", "HSE06 relaxation and search for lower states, in the DFT code, 2 runs (144 atoms): 39 to 41 s each on one H200.", "HSE06 relaxations and searches for lower states under strain of the perfect supercell, in the DFT code, 2 runs (144 atoms): 76 to 92 s each on one H200.", "HSE06 relaxations and searches for lower states under strain of the perfect supercell, in the DFT code (144 atoms): 138 s on one H100.", "HSE06 relaxations and searches for lower states under strain, in the DFT code, 2 runs (144 atoms): 247 to 251 s each on one H200.", "DD-r²SCAN relaxation and search for lower states of the perfect supercell, in the DFT code (144 atoms): 56 s on one H200.", "DD-r²SCAN relaxation and search for lower states, in the DFT code, 2 runs (144 atoms): 55 to 60 s each on one H200.", "r²SCAN relaxation and search for lower states of the perfect supercell, in the DFT code (144 atoms): 178 s on 16 vCPUs (AMD EPYC).", "r²SCAN relaxation and search for lower states, in the DFT code, 2 runs (144 atoms): 177 to 202 s each on 16 vCPUs (Intel Xeon)."]}